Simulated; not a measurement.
{"subject": "The ideal tensile strength of the Σ9 (114)[1-10] symmetric tilt boundary of Mo (bcc)", "series": ["Tensile strength of grain boundaries in Mo (bcc): symmetric tilt about [1-10]", "Tensile strength of grain boundaries in Mo (bcc): the misorientation of the (114) twin, on other planes through [1-10]", "Tensile strength of the Σ9 (114)[1-10] symmetric tilt boundary in bcc crystals"], "method": "Plane-wave PAW DFT in VASP 6.6.1 (our patched build, which its runs name), at 0 K, without vibrations or spin–orbit coupling. A periodic bicrystal is stretched along its boundaries' normal, with its width held at the bulk's and no shear strain, and its atoms are relaxed at each step. The strength is the highest normal stress on that path. r²SCAN, PBEsol and RPBE each have a path of their own, on their own lattice and with their own random shaking. The cell is too small for a crack or a dislocation to start locally, so this is an ideal strength, far above a real one. The cell has 36 sites, is 4.5 Å across at its narrowest, and has two equivalent boundaries about 14 Å apart. Their starting form was proposed by a search on potentials, relaxed by DFT in our DFT code, and scaled to VASP's lattice. Strains count from that clean cell's height. The steps are of 3% strain, until the stress has fallen by a fifth, or for three steps after its highest. Two more, of 1.5% and 0.75%, then start from the highest point so far. Each step's start is shaken by 0.02 Å, and relaxed without symmetry, by an optimiser of ours, to 0.008 eV/Å, or until its stress is 30% under the highest. So a stress that is marked as not fully relaxed shows only where we stopped, and might have fallen to nothing. No test for saddles follows, and the highest point usually lies slightly past an instability. The perfect crystal is stretched along the same direction, but unshaken and in its smallest cell, so no slip or longer wave can lower its strength. The datasets are Mo_sv, the cutoff is 450 eV, and the Gaussian smearing is 0.15 eV. The bicrystal's mesh is 7×6×1. Stresses are corrected for the basis's own (Pulay) stress, which was found from the bulk's energies, and is +0.2 GPa in r²SCAN. The k-points that are listed for the lattice's runs are counted before the crystal's symmetry reduced them. The paths have no spin. r²SCAN's highest point is also solved from a start with parallel moments on its transition metals, though a rough first run in PBEsol can remove weak ones.", "known_errors": "In our tests, other shaking and a finer k-mesh changed 15 strengths of six boundaries by a median 2%, but one by over 10% (Cu with Bi), and moved Cu's stresses before the peak by up to 9% of its strength, and Al's by about 5%. Merely rerunning an Ir boundary that rearranges changed its strength by up to 12%. Doubling the cell's narrow side lowered the strength of Mo's Σ5 (310) by 11%, and made the Σ3 (111) of Mo and W give way sooner too, but didn't change that of NiAl's Σ5 (310). A second code, our DFT code, with the unstretched cell's height and shear relaxed, gave seven r²SCAN strengths from 5% lower to 0.5% higher. ", "lab_check": "Ideal strengths of grain boundaries have no lab check, as real ones fail from flaws at far lower stresses.", "the_perfect_crystal": {"strain_percent_and_stress_GPa": {"r²SCAN": [[0.0, -0.1], [3.0, 12.5], [6.0, 22.4], [9.0, 30.1], [12.0, 35.8], [15.0, 39.4], [18.0, 41.1], [21.0, 41.8], [24.0, 41.9], [24.75, 41.9], [25.5, 41.9], [27.0, 41.8], [30.0, 41.5], [33.0, 41.2]], "PBEsol": [[0.0, -0.2], [3.0, 12.6], [6.0, 22.7], [9.0, 30.3], [12.0, 35.9], [15.0, 39.5], [18.0, 41.2], [21.0, 42.0], [24.0, 42.3], [27.0, 42.4], [30.0, 42.4], [30.75, 42.4], [31.5, 42.4], [33.0, 42.3], [36.0, 42.3], [39.0, 42.2]], "RPBE": [[0.0, -0.2], [3.0, 11.2], [6.0, 20.2], [9.0, 27.0], [12.0, 32.0], [15.0, 35.1], [18.0, 36.5], [21.0, 37.1], [24.0, 37.2], [24.75, 37.2], [25.5, 37.2], [27.0, 37.2], [30.0, 37.1], [33.0, 37.0]]}, "strength_GPa": {"r²SCAN": 41.9, "PBEsol": 42.4, "RPBE": 37.2}, "r²SCAN_at_the_highest_stress": {"mean_sideways_stress_GPa": 29.0, "shear_stress_on_the_plane_GPa": 4.1}}, "the_boundary": {"strain_percent_and_stress_GPa": {"r²SCAN": [[0.0, 0.1], [3.0, 9.8], [6.0, 17.8], [9.0, 23.9], [12.0, 27.4], [12.75, 15.8, "not fully relaxed"], [13.5, 19.1, "not fully relaxed"], [15.0, 14.6, "not fully relaxed"]], "PBEsol": [[0.0, 0.2], [3.0, 10.2], [6.0, 18.5], [9.0, 24.8], [12.0, 29.0], [13.5, 29.6], [14.25, 20.3, "not fully relaxed"], [15.0, 14.4, "not fully relaxed"]], "RPBE": [[0.0, -0.3], [3.0, 8.6], [6.0, 16.0], [9.0, 21.6], [12.0, 24.8], [12.75, 24.6], [13.5, 16.9, "not fully relaxed"], [15.0, 15.5, "not fully relaxed"]]}, "strength_GPa": {"r²SCAN": 27.4, "PBEsol": 29.6, "RPBE": 24.8}, "r²SCAN_at_the_highest_stress": {"mean_sideways_stress_GPa": 14.5, "shear_stress_on_the_plane_GPa": 0.0}, "r²SCAN_structures": {"most_stretched_bond": {"atoms": "Mo–Mo", "length_A": {"at_0_percent": 3.12, "at_the_highest_stress": 3.89}, "its_nearer_atom_from_a_boundary_A": 0.3}, "roomiest_hole": {"at_0_percent": {"radius_to_the_nearest_nucleus_A": 2.1, "that_atom's_first_distance_from_a_boundary_A": 1}, "at_the_highest_stress": {"radius_to_the_nearest_nucleus_A": 2.4, "that_atom's_first_distance_from_a_boundary_A": 0}, "at_15_percent_not_fully_relaxed": {"radius_to_the_nearest_nucleus_A": 2.8, "that_atom's_first_distance_from_a_boundary_A": 3}}, "largest_sideways_slip_between_neighbours_A": {"at_the_highest_stress": 0.2, "at_15_percent_not_fully_relaxed": 0.6}}}, "result": {"strength_GPa": {"r²SCAN": 27.4, "PBEsol": 29.6, "RPBE": 24.8}, "change_from_the_perfect_crystal_percent": {"r²SCAN": -34.8, "PBEsol": -30.0, "RPBE": -33.5}, "agreement": "The methods span 16% of the highest strength. In r²SCAN, PBEsol and RPBE it's weaker than the perfect crystal."}, "structure": {"about": "The bicrystal at its highest stress, relaxed in r²SCAN, in Cartesian Å. Its boundaries began near 0.5 and 0.0 of its height.", "cell": [[4.462, 0.0, 0.0], [-2.231, 4.733, 0.0], [0.0, 0.0, 30.612]], "atoms": ["Mo 1.12 3.47 0.11", "Mo 1.12 1.05 0.96", "Mo -1.11 3.11 1.71", "Mo 3.35 0.53 2.51", "Mo 1.12 2.63 3.31", "Mo 1.12 0.02 4.14", "Mo 3.35 2.15 4.93", "Mo 1.12 4.28 5.71", "Mo 1.12 1.66 6.52", "Mo -1.11 3.78 7.32", "Mo 3.35 1.16 8.15", "Mo 1.12 3.29 8.92", "Mo 1.12 0.69 9.72", "Mo -1.11 2.82 10.53", "Mo 3.35 0.18 11.37", "Mo 1.12 2.30 12.17", "Mo -1.11 4.41 12.85", "Mo 3.35 1.89 13.72", "Mo 1.12 1.26 15.42", "Mo 1.12 3.68 16.27", "Mo 3.35 1.62 17.01", "Mo -1.11 4.20 17.82", "Mo 1.12 2.10 18.62", "Mo 1.12 4.71 19.45", "Mo -1.11 2.58 20.24", "Mo 1.12 0.45 21.02", "Mo 1.12 3.07 21.83", "Mo 3.35 0.95 22.63", "Mo -1.11 3.57 23.46", "Mo 1.12 1.45 24.23", "Mo 1.12 4.05 25.03", "Mo 3.35 1.91 25.84", "Mo -1.11 4.55 26.68", "Mo 1.12 2.44 27.48", "Mo 3.35 0.32 28.16", "Mo -1.11 2.85 29.03"]}, "run_times": ["r²SCAN stresses of the perfect crystal, for its lattice, in VASP (1 atoms): 109 s on 16 vCPUs (AMD EPYC).", "PBEsol stresses of the perfect crystal, for its lattice, in VASP (1 atoms): 48 s on 16 vCPUs (AMD EPYC).", "RPBE stresses of the perfect crystal, for its lattice, in VASP (1 atoms): 51 s on 16 vCPUs (AMD EPYC).", "r²SCAN relaxation in VASP, 8 runs (36 atoms): 879 to 3,592 s each on 32 vCPUs (AMD EPYC, Intel Xeon).", "r²SCAN single point from other starting moments in VASP (36 atoms): 1,116 s on 32 vCPUs (Intel Xeon).", "PBEsol relaxation in VASP, 8 runs (36 atoms): 639 to 1,227 s each on 32 vCPUs (AMD EPYC, Intel Xeon).", "RPBE relaxation in VASP, 8 runs (36 atoms): 559 to 1,567 s each on 32 vCPUs (AMD EPYC, Intel Xeon).", "r²SCAN relaxation in VASP, 14 runs (1 atoms): 87 to 213 s each on 16 vCPUs (AMD EPYC, Intel Xeon).", "r²SCAN single point from other starting moments in VASP (1 atoms): 257 s on 16 vCPUs (AMD EPYC).", "PBEsol relaxation in VASP, 16 runs (1 atoms): 27 to 67 s each on 16 vCPUs (AMD EPYC, Intel Xeon).", "RPBE relaxation in VASP, 14 runs (1 atoms): 35 to 77 s each on 16 vCPUs (AMD EPYC, Intel Xeon)."]}